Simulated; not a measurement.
{"series": "incorporation of an adatom, as the dopant changes (crystal: Si; face: (001)-2×1; cover: none; strain: strained by −1.5% in its plane)", "what_changes": "the dopant", "about": "These values are gathered from the members' own records, and the series may have further members that aren't given here. A pair of members is compared in the methods that have both. The methods disagree on it if two put it in opposite orders, each by more than any stated margin, and it's otherwise too close to tell if one is within that margin. Signs are counted likewise. A percentage is null where the mean size is within the margin. Agreement between methods doesn't show that they're right.", "quantities": [{"quantity": "the incorporation energy, in eV", "methods_and_checks": ["Plane-wave PAW DFT on slabs in the DFT code, with no zero-point terms. A learned potential proposed the structures, r²SCAN+rVV10 converged them, and any other method is a single point on those. This sort of energy hasn't been checked against measurements. RPBE has no dispersion term, so can put a state that dispersion binds, as it does a large adsorbed molecule, far too high. The methods' agreement is therefore also counted without it."], "members": [{"member": "Al", "r²SCAN+rVV10": 0.03, "HSE06-D3(BJ)": 0.04, "rev-vdW-DF2": 0.1, "RPBE": 0.08}, {"member": "As", "r²SCAN+rVV10": -0.44, "HSE06-D3(BJ)": -0.41, "rev-vdW-DF2": -0.39, "RPBE": -0.36}, {"member": "Bi", "r²SCAN+rVV10": -0.16, "HSE06-D3(BJ)": -0.22, "rev-vdW-DF2": -0.17, "RPBE": 0.04}, {"member": "C", "r²SCAN+rVV10": -0.71, "HSE06-D3(BJ)": -0.71, "rev-vdW-DF2": -0.67, "RPBE": -0.65}, {"member": "Ga", "r²SCAN+rVV10": 0.11, "HSE06-D3(BJ)": 0.17, "rev-vdW-DF2": 0.31, "RPBE": 0.37}, {"member": "Ge", "r²SCAN+rVV10": 0.02, "HSE06-D3(BJ)": 0.05, "rev-vdW-DF2": 0.05, "RPBE": 0.06}, {"member": "In", "r²SCAN+rVV10": 0.63, "HSE06-D3(BJ)": 0.74, "rev-vdW-DF2": 0.72, "RPBE": 0.79}, {"member": "N", "r²SCAN+rVV10": -0.66, "HSE06-D3(BJ)": -0.57, "rev-vdW-DF2": -0.61, "RPBE": -0.61}, {"member": "P", "r²SCAN+rVV10": -0.45, "HSE06-D3(BJ)": -0.42, "rev-vdW-DF2": -0.41, "RPBE": -0.39}, {"member": "Pb", "r²SCAN+rVV10": 0.37, "HSE06-D3(BJ)": 0.41, "rev-vdW-DF2": 0.38, "RPBE": 0.43}, {"member": "S", "HSE06-D3(BJ)": 0.62, "rev-vdW-DF2": 0.41, "RPBE": 0.58}, {"member": "Sb", "r²SCAN+rVV10": -0.34, "HSE06-D3(BJ)": -0.34, "rev-vdW-DF2": -0.28, "RPBE": -0.25}, {"member": "Sn", "r²SCAN+rVV10": 0.23, "HSE06-D3(BJ)": 0.25, "rev-vdW-DF2": 0.25, "RPBE": 0.28}, {"member": "Te", "r²SCAN+rVV10": 0.34, "HSE06-D3(BJ)": 0.3, "rev-vdW-DF2": 0.25, "RPBE": 0.41}]}]}